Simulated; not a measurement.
{"material": "Cmcm HfSi₂(001) on F-43m ScPdSb(110)", "family": "metals on semiconductors and insulators", "design": {"substrate": "ScPdSb", "film": "HfSi2", "fit": 1}, "method": "One abrupt interface between two stoichiometric slabs in vacuum, at 0 K, with the film strained to the substrate. Indices are on the axes of each space group's standard setting. Each crystal was relaxed beforehand in r²SCAN+rVV10 in VASP. The learned potential PET-MAD ranked its faces and endings, and with D3 chose the arrangement, and but for magnetic metals and some other magnets set the film's thinning and inner displacements and each slab's far face, which DFT holds as they are. r²SCAN+rVV10 in our DFT code (PAW, 480 eV, dipole correction) relaxed up to 6 Å on each side of the interface, and the same atoms of each slab alone, for up to three pairs of endings. The values are those of the pair with the highest work of separation less the cost of its two cuts, which is the potential's less what the bare slabs gain in DFT. Band edges are those of the unstrained bulk crystals in HSE06, plus any spin–orbit shift from r²SCAN in VASP, lined up by the atoms' potentials in each slab's middle, and followed to the interface along any field there.", "check_against_measurements": {"summary": "The barriers were compared with published measurements on 249 pairs, whatever face was measured and with a pair's two barriers related by its measured gap, and were 0.45 eV off for electrons and 0.53 for holes (root mean square), with the largest misses on wide gaps. Their differences between two substrates under one metal beat predicting none, though for electrons only narrowly without the gaps of over 5 eV, but those between two metals on one substrate didn't: they were 0.44 eV off against 0.38, though 70% of those measured at 0.2 eV or more had the right sign. The works were compared with those of 62 pairs, mostly from liquid drops on ceramics or glass and then raised by 28% (the median by which the solid metals' calculated surface energies exceed their liquids' measured surface tensions), and were 0.76 J/m² too high on average, most of all on nitrides, SiC and diamond, and their differences were worse than predicting none (1.04 against 0.54 J/m²). The dipole is unchecked. Where two metals' barriers were calculated to differ by 0.65 eV or more, the measured difference was typically a third of that, so a ranking of metals is the calculation's, and may not hold in real contacts. The 25 electron barriers that were calculated at 0.6 eV or less, with 1.5 eV or more for holes, were 0.5 eV too low on average. About a fifth of the library was added after this comparison: most of its magnets, ordered alloys and semimetals, every crystal of over 24 atoms, and those with Pr, Nd or a noble gas. Eleven electron barriers with those metals, seven of them Cr's, were then 0.77 eV off, or 0.43 without Cr on BN, which was 2.2 eV too low. Three more were stopped unfinished.", "properties": {"electron barrier": {"bar": "missed, with an error in a change of substrate of 0.63 eV, against a bar of 0.40 and 1.31 for predicting no change", "least_change_taken_as_resolved": "0.65 eV"}, "hole barrier": {"bar": "missed, with an error in a change of substrate of 0.80 eV, against a bar of 0.40 and 1.71 for predicting no change", "least_change_taken_as_resolved": "0.8 eV"}}, "failed": {"a barrier's change between two metals on one substrate": "an error of 0.44 eV, against a bar of 0.40 and 0.38 for predicting no change", "work of separation": "an error in a change of 1.04 J/m², against a bar of 0.45 and 0.54 for predicting no change"}}, "known_limit": "Against measurements of liquid metals on crystals with a gap, this method's works of separation did worse than predicting no change. They are those of ideal, clean faces, and can be many times the measured ones, above all on diamond, SiC and nitrides. Our DFT code often warns that a k-mesh, which is shifted off Γ, lacks the crystal's symmetry. For 107 bulk crystals with that warning, the HSE06 gaps were within 0.1 eV of VASP's. Its effect on the slabs is untested.", "warnings": ["Nothing tests how far the two crystals would react in time, or whether this interface could be grown. Other faces, endings or oxygen contents can give very different values."], "caution": "Some of these results are doubtful; see the notes after them.", "substrate": {"formula": "ScPdSb", "space_group": "F-43m", "lattice_lengths_A": [6.328, 6.328, 6.328], "face": "(110)", "cells_in_the_ending": 1, "outer_planes_before_relaxing": "ScPdSb, ScPdSb at 2.2 Å", "on_the_relaxed_bare_face": "each element's outermost atom lies at a depth of 0.0 Å for Sb, 0.3 Å for Sc and 0.3 Å for Pd", "hse06_gap_eV": 0.4, "r2scan_rvv10_gap_without_spin_orbit_coupling_eV": 0.33, "spin_orbit_coupling_included": true, "bare_ionisation_energy_eV": 3.98, "bare_electron_affinity_eV": 3.58}, "film": {"formula": "HfSi2", "space_group": "Cmcm", "lattice_lengths_A": [3.649, 14.542, 3.638], "face": "(001)", "cells_in_the_ending": 1, "outer_planes_before_relaxing": "HfSi₂, HfSi₂ at 1.8 Å", "on_the_relaxed_bare_face": "each element's outermost atom lies at a depth of 0.0 Å for Si and 0.3 Å for Hf", "note": "The lattice lengths are the unstrained crystal's, and the bare levels the strained film's.", "bare_work_function_eV": 4.52}, "fit": "5 cells of HfSi₂(001) on 5 of ScPdSb(110), with [1-10] along [1-1-2], in 141.6 Å² and 255 atoms; the film is strained by +4.9% and +1.7% in the plane and −2.1% along its normal", "values": {"electron_barrier_eV": 0.43, "hole_barrier_eV": -0.03, "work_of_separation_J_per_m2": 2.08, "shortest_distance_across_A": 2.35, "interface_dipole_eV": 0.5}, "standard_errors": {"electron_barrier_eV": 0.2, "hole_barrier_eV": 0.2, "interface_dipole_eV": 0.2}, "definitions": {"electron_barrier_eV": "The substrate's conduction edge less the Fermi level.", "hole_barrier_eV": "The Fermi level less the substrate's valence edge.", "work_of_separation_J_per_m2": "The energy to part the interface into two relaxed slabs, with the film still strained.", "shortest_distance_across_A": "The shortest distance between an atom of the substrate and one of the film.", "interface_dipole_eV": "How far joining raises the film's levels against the substrate's, from where a common vacuum level puts them.", "standard_errors": "Rough allowances for tied endings, a field in a slab, charge in r²SCAN's bands or a semimetal's gap on the k-mesh. They aren't statistical, and leave out the method's own error."}, "search": ["the learned potential PET-MAD, with D3's dispersion, relaxed 32 placings, and has a work of separation of 2.40 J/m² for this one", "ScPdSb ends, before relaxing and in one cell of its face, in ScPdSb, ScPdSb at 2.2 Å", "HfSi₂ ends, before relaxing and in one cell of its face, in HfSi₂, HfSi₂ at 1.8 Å"], "other_endings": [], "bonding": "shortest distance across 2.35 Å (Si–Pd, the film's atom first); contacts within 1.17 times their covalent radii and 0.7 Å of both atoms' shortest: Si–Pd 4.9 per nm² at 2.35–2.55 Å, Si–Sb 2.8 per nm² at 2.63–2.89 Å, Si–Sc 5.7 per nm² at 2.66–3.00 Å, Hf–Sb 3.5 per nm² at 2.84–3.43 Å, Hf–Sc 2.1 per nm² at 2.92–3.38 Å, Hf–Pd 2.8 per nm² at 2.94–3.15 Å", "structure": {"cell_A": [[4.475, 6.328, 0.0], [-13.424, 12.656, 0.0], [0.0, 0.0, 48.0]], "symbols": "Sc Pd Sb Sc Pd Sb Sc Pd Sb Sc Pd Sb Sc Pd Sb Sc Pd Sb Sc Pd Sb Sc Pd Sb Sc Pd Sb Sc Pd Sb Sc Pd Sb Sc Pd Sb Sc Pd Sb Sc Pd Sb Sc Pd Sb Sc Pd Sb Sc Pd Sb Sc Pd Sb Sc Pd Sb Sc Pd Sb Sc Pd Sb Sc Pd Sb Sc Pd Sb Sc Pd Sb Sc Pd Sb Sc Pd Sb Sc Pd Sb Sc Pd Sb Sc Pd Sb Sc Pd Sb Sc Pd Sb Sc Pd Sb Sc Pd Sb Sc Pd Sb Sc Pd Sb Sc Pd Sb Sc Pd Sb Sc Pd Sb Sc Pd Sb Sc Pd Sb Sc Pd Sb Sc Pd Sb Sc Pd Sb Sc Pd Sb Sc Pd Sb Sc Pd Sb Sc Pd Sb Sc Pd Sb Sc Pd Sb Sc Pd Sb Hf Si Si Hf Si Si Hf Si Si Hf Si Si Hf Si Si Hf Si Si Hf Si Si Hf Si Si Hf Si Si Hf Si Si Hf Si Si Hf Si Si Hf Si Si Hf Si Si Hf Si Si Hf Si Si Hf Si Si Hf Si Si Hf Si Si Hf Si Si Hf Si Si Hf Si Si Hf Si Si Hf Si Si Hf Si Si Hf Si Si Hf Si Si Hf Si Si Hf Si Si Hf Si Si Hf Si Si Hf Si Si Hf Si Si Hf Si Si Hf Si Si", "substrate_atoms": 150, "positions_from_the_learned_potential_A": [[-6.71, 15.76, 7.58], [-8.94, 14.16, 7.56], [-6.7, 12.56, 7.3], [-8.95, 12.65, 9.66], [-11.19, 11.07, 9.72], [-8.95, 15.83, 9.68], [-6.71, 15.82, 11.93], [-8.95, 14.24, 11.93], [-6.71, 12.66, 11.93], [-8.95, 12.66, 14.16], [-11.19, 11.07, 14.16], [-8.95, 15.82, 14.16], [-6.71, 15.82, 16.4], [-8.95, 14.24, 16.4], [-6.71, 12.66, 16.4], [-8.95, 12.66, 18.64], [-11.19, 11.07, 18.64], [-8.95, 15.82, 18.64], [-6.71, 15.82, 20.87], [-8.95, 14.24, 20.87], [-6.71, 12.66, 20.87], [-9.0, 12.61, 23.07], [-11.24, 11.06, 23.12], [-8.99, 15.79, 23.12], [-6.77, 15.7, 25.26], [-9.03, 14.1, 25.31], [-6.79, 12.59, 25.25], [-8.7, 12.21, 27.58], [-11.17, 10.79, 27.57], [-8.93, 15.63, 27.5], [-2.23, 9.43, 7.58], [-4.47, 7.83, 7.56], [-2.23, 6.23, 7.3], [-4.47, 6.32, 9.66], [-2.24, 11.07, 9.72], [-4.47, 9.5, 9.68], [-2.24, 9.49, 11.93], [-4.47, 7.91, 11.93], [-2.24, 6.33, 11.93], [-4.47, 6.33, 14.16], [-2.24, 11.07, 14.16], [-4.47, 9.49, 14.16], [-2.24, 9.49, 16.4], [-4.47, 7.91, 16.4], [-2.24, 6.33, 16.4], [-4.47, 6.33, 18.64], [-2.24, 11.07, 18.64], [-4.47, 9.49, 18.64], [-2.24, 9.49, 20.87], [-4.47, 7.91, 20.87], [-2.24, 6.33, 20.87], [-4.44, 6.32, 23.06], [-2.2, 11.08, 23.09], [-4.47, 9.55, 23.03], [-2.16, 9.56, 25.3], [-4.48, 7.97, 25.13], [-2.15, 6.46, 25.31], [-4.47, 6.65, 27.34], [-2.18, 11.27, 27.76], [-4.32, 9.58, 27.32], [-6.71, 9.43, 7.58], [-4.47, 14.16, 7.56], [-2.23, 12.56, 7.3], [-4.47, 12.65, 9.66], [-6.71, 11.07, 9.72], [-8.95, 9.5, 9.68], [-6.71, 9.49, 11.93], [-4.47, 14.24, 11.93], [-2.24, 12.66, 11.93], [-4.47, 12.66, 14.16], [-6.71, 11.07, 14.16], [-8.95, 9.49, 14.16], [-6.71, 9.49, 16.4], [-4.47, 14.24, 16.4], [-6.71, 6.33, 16.4], [-4.47, 12.66, 18.64], [-6.71, 11.07, 18.64], [-8.95, 9.49, 18.64], [-6.71, 9.49, 20.87], [-4.47, 14.24, 20.87], [-2.24, 12.66, 20.87], [-4.48, 12.61, 23.03], [-6.75, 11.04, 23.06], [-8.97, 9.49, 23.08], [-6.74, 9.55, 25.41], [-4.51, 14.14, 25.18], [-6.71, 6.35, 25.32], [-4.82, 12.39, 27.35], [-6.62, 9.99, 28.67], [-9.02, 9.05, 27.55], [-11.18, 15.76, 7.58], [0.01, 1.5, 7.56], [-11.18, 12.56, 7.3], [-8.95, 18.97, 9.66], [2.24, 4.74, 9.72], [0.0, 3.17, 9.68], [2.24, 3.16, 11.93], [-0.0, 1.58, 11.93], [-11.19, 12.66, 11.93], [-8.95, 18.98, 14.16], [2.24, 4.75, 14.16], [0.0, 3.16, 14.16], [2.24, 3.16, 16.4], [0.0, 1.58, 16.4], [-11.19, 12.66, 16.4], [0.0, 0.0, 18.64], [2.24, 4.75, 18.64], [0.0, 3.16, 18.64], [2.24, 3.16, 20.87], [0.0, 1.58, 20.87], [-11.19, 12.66, 20.87], [4.46, 6.32, 23.17], [2.22, 4.75, 23.15], [0.01, 3.13, 23.14], [-11.21, 15.77, 25.35], [-0.0, 1.51, 25.42], [-11.21, 12.53, 25.48], [-8.97, 18.9, 27.88], [2.19, 4.66, 27.62], [-0.09, 3.23, 27.48], [-2.23, 3.11, 7.58], [0.01, 7.83, 7.56], [2.25, 6.23, 7.3], [0.0, 6.32, 9.66], [-2.24, 4.74, 9.72], [0.0, 9.5, 9.68], [-2.24, 3.16, 11.93], [-0.0, 7.91, 11.93], [2.24, 6.33, 11.93], [0.0, 6.33, 14.16], [-2.24, 4.75, 14.16], [0.0, 9.49, 14.16], [-2.24, 3.16, 16.4], [-0.0, 7.91, 16.4], [2.24, 6.33, 16.4], [-0.0, 6.33, 18.64], [-2.24, 4.75, 18.64], [0.0, 9.49, 18.64], [-2.24, 3.16, 20.87], [0.0, 7.91, 20.87], [2.24, 6.33, 20.87], [0.04, 6.38, 23.16], [-2.19, 4.78, 23.11], [0.05, 9.53, 23.1], [-2.2, 3.31, 25.37], [0.09, 8.04, 25.4], [2.23, 6.32, 25.44], [0.35, 6.88, 27.91], [-2.09, 5.25, 27.72], [0.15, 9.86, 27.56], [-0.5, 4.43, 40.38], [2.0, 5.68, 40.7], [-3.02, 3.13, 40.37], [0.62, 7.3, 38.82], [-2.01, 5.81, 38.7], [-1.29, 2.36, 38.77], [-0.51, 4.38, 36.93], [2.18, 6.02, 36.95], [-3.05, 3.02, 36.93], [0.65, 7.35, 35.17], [-2.02, 5.77, 35.17], [-1.29, 2.38, 35.17], [-0.52, 4.38, 33.41], [2.18, 6.01, 33.4], [-3.06, 2.99, 33.39], [0.6, 7.25, 31.57], [-2.04, 5.8, 31.65], [-1.23, 2.33, 31.59], [-0.5, 4.4, 30.02], [2.16, 5.83, 29.74], [-3.12, 2.98, 29.94], [-10.34, 15.82, 40.38], [-7.85, 17.07, 40.7], [0.56, 1.86, 40.37], [4.2, 6.04, 38.82], [1.57, 4.54, 38.7], [-11.13, 13.76, 38.77], [-10.35, 15.77, 36.93], [-7.66, 17.41, 36.95], [0.53, 1.75, 36.93], [4.23, 6.08, 35.17], [1.56, 4.5, 35.17], [-11.13, 13.77, 35.17], [-10.32, 15.8, 33.41], [-7.68, 17.38, 33.41], [0.53, 1.77, 33.4], [4.24, 6.06, 31.58], [1.59, 4.52, 31.65], [-11.07, 13.76, 31.62], [-10.35, 15.79, 29.97], [-7.53, 17.45, 29.79], [0.61, 1.8, 29.91], [-6.76, 14.55, 40.38], [-8.74, 9.47, 40.7], [-9.28, 13.25, 40.37], [-10.12, 11.1, 38.82], [-8.27, 15.93, 38.7], [-7.55, 12.49, 38.77], [-6.77, 14.51, 36.93], [-8.56, 9.82, 36.95], [-9.31, 13.14, 36.93], [-10.09, 11.14, 35.17], [-8.29, 15.89, 35.17], [-7.55, 12.5, 35.17], [-6.76, 14.55, 33.41], [-8.56, 9.74, 33.38], [-9.3, 13.2, 33.43], [-10.08, 11.15, 31.71], [-8.23, 15.95, 31.56], [-7.49, 12.58, 31.6], [-6.74, 14.66, 29.77], [-8.59, 9.85, 30.0], [-9.23, 13.23, 30.01], [-3.18, 13.29, 40.38], [-5.16, 8.21, 40.7], [-5.7, 11.98, 40.37], [-6.54, 9.83, 38.82], [-4.69, 14.67, 38.7], [-3.97, 11.22, 38.77], [-3.19, 13.24, 36.93], [-4.98, 8.55, 36.95], [-5.73, 11.88, 36.93], [-6.51, 9.88, 35.17], [-4.71, 14.62, 35.17], [-3.97, 11.24, 35.17], [-3.2, 13.26, 33.42], [-4.97, 8.52, 33.42], [-5.74, 11.92, 33.43], [-6.44, 9.87, 31.67], [-4.75, 14.53, 31.59], [-4.01, 11.28, 31.58], [-3.11, 13.35, 29.89], [-4.98, 8.24, 29.63], [-5.8, 12.01, 29.85], [-4.08, 5.69, 40.38], [-1.58, 6.94, 40.7], [-2.12, 10.72, 40.37], [-2.96, 8.57, 38.82], [-5.59, 7.08, 38.7], [-0.39, 9.96, 38.77], [-4.09, 5.65, 36.93], [-1.4, 7.29, 36.95], [-2.16, 10.61, 36.93], [-2.93, 8.61, 35.17], [-5.6, 7.03, 35.17], [-0.39, 9.97, 35.17], [-4.11, 5.63, 33.4], [-1.41, 7.27, 33.39], [-2.19, 10.62, 33.39], [-3.0, 8.56, 31.6], [-5.62, 7.08, 31.66], [-0.43, 9.87, 31.61], [-4.17, 5.57, 30.03], [-1.77, 6.95, 29.58], [-2.23, 10.69, 30.04]], "relaxed_positions_A": [[-6.71, 15.76, 7.58], [-8.94, 14.16, 7.56], [-6.7, 12.56, 7.3], [-8.95, 12.65, 9.66], [-11.19, 11.07, 9.72], [-8.95, 15.83, 9.68], [-6.71, 15.82, 11.93], [-8.95, 14.24, 11.93], [-6.71, 12.66, 11.93], [-8.95, 12.66, 14.16], [-11.19, 11.07, 14.16], [-8.95, 15.82, 14.16], [-6.71, 15.82, 16.4], [-8.95, 14.24, 16.4], [-6.71, 12.66, 16.4], [-8.95, 12.66, 18.64], [-11.19, 11.07, 18.64], [-8.95, 15.82, 18.64], [-6.71, 15.82, 20.87], [-8.95, 14.24, 20.87], [-6.71, 12.66, 20.87], [-9.0, 12.61, 23.08], [-11.24, 11.05, 23.12], [-8.99, 15.78, 23.11], [-6.79, 15.72, 25.26], [-9.03, 14.11, 25.28], [-6.8, 12.58, 25.28], [-8.79, 12.25, 27.64], [-11.17, 10.81, 27.54], [-8.97, 15.66, 27.46], [-2.23, 9.43, 7.58], [-4.47, 7.83, 7.56], [-2.23, 6.23, 7.3], [-4.47, 6.32, 9.66], [-2.24, 11.07, 9.72], [-4.47, 9.5, 9.68], [-2.24, 9.49, 11.93], [-4.47, 7.91, 11.93], [-2.24, 6.33, 11.93], [-4.47, 6.33, 14.16], [-2.24, 11.07, 14.16], [-4.47, 9.49, 14.16], [-2.24, 9.49, 16.4], [-4.47, 7.91, 16.4], [-2.24, 6.33, 16.4], [-4.47, 6.33, 18.64], [-2.24, 11.07, 18.64], [-4.47, 9.49, 18.64], [-2.24, 9.49, 20.87], [-4.47, 7.91, 20.87], [-2.24, 6.33, 20.87], [-4.45, 6.33, 23.07], [-2.21, 11.08, 23.1], [-4.47, 9.54, 23.04], [-2.17, 9.56, 25.32], [-4.47, 7.95, 25.14], [-2.14, 6.45, 25.33], [-4.47, 6.65, 27.4], [-2.17, 11.3, 27.75], [-4.34, 9.57, 27.31], [-6.71, 9.43, 7.58], [-4.47, 14.16, 7.56], [-2.23, 12.56, 7.3], [-4.47, 12.65, 9.66], [-6.71, 11.07, 9.72], [-8.95, 9.5, 9.68], [-6.71, 9.49, 11.93], [-4.47, 14.24, 11.93], [-2.24, 12.66, 11.93], [-4.47, 12.66, 14.16], [-6.71, 11.07, 14.16], [-8.95, 9.49, 14.16], [-6.71, 9.49, 16.4], [-4.47, 14.24, 16.4], [-6.71, 6.33, 16.4], [-4.47, 12.66, 18.64], [-6.71, 11.07, 18.64], [-8.95, 9.49, 18.64], [-6.71, 9.49, 20.87], [-4.47, 14.24, 20.87], [-2.24, 12.66, 20.87], [-4.48, 12.62, 23.05], [-6.74, 11.04, 23.06], [-8.97, 9.49, 23.09], [-6.75, 9.54, 25.42], [-4.51, 14.15, 25.18], [-6.72, 6.34, 25.34], [-4.81, 12.38, 27.36], [-6.6, 9.95, 28.72], [-9.03, 9.05, 27.56], [-11.18, 15.76, 7.58], [0.01, 1.5, 7.56], [-11.18, 12.56, 7.3], [-8.95, 18.97, 9.66], [2.24, 4.74, 9.72], [0.0, 3.17, 9.68], [2.24, 3.16, 11.93], [0.0, 1.58, 11.93], [-11.19, 12.66, 11.93], [-8.95, 18.98, 14.16], [2.24, 4.75, 14.16], [0.0, 3.16, 14.16], [2.24, 3.16, 16.4], [0.0, 1.58, 16.4], [-11.19, 12.66, 16.4], [0.0, 0.0, 18.64], [2.24, 4.75, 18.64], [0.0, 3.16, 18.64], [2.24, 3.16, 20.87], [0.0, 1.58, 20.87], [-11.19, 12.66, 20.87], [4.46, 6.33, 23.17], [2.23, 4.75, 23.14], [0.01, 3.14, 23.14], [-11.2, 15.77, 25.36], [-0.0, 1.54, 25.42], [-11.23, 12.54, 25.46], [-8.92, 18.88, 27.9], [2.17, 4.72, 27.64], [-0.07, 3.23, 27.5], [-2.23, 3.11, 7.58], [0.01, 7.83, 7.56], [2.25, 6.23, 7.3], [0.0, 6.32, 9.66], [-2.24, 4.74, 9.72], [0.0, 9.5, 9.68], [-2.24, 3.16, 11.93], [0.0, 7.91, 11.93], [2.24, 6.33, 11.93], [0.0, 6.33, 14.16], [-2.24, 4.75, 14.16], [0.0, 9.49, 14.16], [-2.24, 3.16, 16.4], [0.0, 7.91, 16.4], [2.24, 6.33, 16.4], [0.0, 6.33, 18.64], [-2.24, 4.75, 18.64], [0.0, 9.49, 18.64], [-2.24, 3.16, 20.87], [0.0, 7.91, 20.87], [2.24, 6.33, 20.87], [0.04, 6.38, 23.15], [-2.19, 4.78, 23.11], [0.04, 9.53, 23.1], [-2.19, 3.3, 25.38], [0.11, 8.04, 25.37], [2.24, 6.32, 25.43], [0.33, 6.84, 27.9], [-2.07, 5.28, 27.75], [0.16, 9.85, 27.55], [-0.48, 4.43, 40.46], [2.01, 5.68, 40.78], [-3.0, 3.12, 40.45], [0.64, 7.3, 38.9], [-1.99, 5.81, 38.77], [-1.27, 2.36, 38.85], [-0.49, 4.38, 37.01], [2.2, 6.02, 37.03], [-3.03, 3.02, 37.01], [0.67, 7.34, 35.25], [-2.01, 5.76, 35.25], [-1.27, 2.38, 35.25], [-0.49, 4.37, 33.44], [2.18, 5.99, 33.45], [-3.07, 2.99, 33.43], [0.62, 7.25, 31.59], [-2.02, 5.79, 31.69], [-1.23, 2.3, 31.62], [-0.49, 4.38, 30.06], [2.18, 5.84, 29.77], [-3.14, 2.99, 29.99], [-10.32, 15.82, 40.46], [-7.83, 17.07, 40.78], [0.58, 1.86, 40.45], [4.22, 6.03, 38.9], [1.59, 4.54, 38.77], [-11.12, 13.75, 38.85], [-10.34, 15.77, 37.01], [-7.65, 17.41, 37.03], [0.55, 1.75, 37.01], [4.25, 6.08, 35.25], [1.57, 4.5, 35.25], [-11.11, 13.77, 35.25], [-10.31, 15.8, 33.45], [-7.67, 17.37, 33.46], [0.52, 1.76, 33.45], [4.25, 6.06, 31.61], [1.61, 4.53, 31.68], [-11.05, 13.76, 31.66], [-10.32, 15.79, 29.98], [-7.48, 17.48, 29.82], [0.61, 1.81, 29.93], [-6.75, 14.55, 40.46], [-8.72, 9.47, 40.78], [-9.27, 13.25, 40.45], [-10.1, 11.1, 38.9], [-8.26, 15.93, 38.77], [-7.54, 12.49, 38.85], [-6.76, 14.5, 37.01], [-8.54, 9.82, 37.03], [-9.3, 13.14, 37.01], [-10.07, 11.14, 35.25], [-8.27, 15.89, 35.25], [-7.54, 12.5, 35.25], [-6.74, 14.56, 33.44], [-8.55, 9.75, 33.46], [-9.3, 13.19, 33.49], [-10.04, 11.18, 31.74], [-8.21, 15.97, 31.59], [-7.45, 12.56, 31.65], [-6.7, 14.66, 29.83], [-8.58, 9.91, 30.0], [-9.21, 13.26, 30.06], [-3.17, 13.29, 40.46], [-5.14, 8.21, 40.78], [-5.69, 11.98, 40.45], [-6.52, 9.83, 38.9], [-4.68, 14.67, 38.77], [-3.96, 11.22, 38.85], [-3.18, 13.24, 37.01], [-4.96, 8.55, 37.03], [-5.72, 11.88, 37.01], [-6.49, 9.87, 35.25], [-4.69, 14.62, 35.25], [-3.96, 11.23, 35.25], [-3.19, 13.26, 33.47], [-4.98, 8.51, 33.47], [-5.73, 11.92, 33.47], [-6.46, 9.88, 31.7], [-4.68, 14.62, 31.64], [-3.99, 11.26, 31.62], [-3.11, 13.33, 29.92], [-5.01, 8.23, 29.7], [-5.79, 12.02, 29.87], [-4.06, 5.69, 40.46], [-1.57, 6.94, 40.78], [-2.11, 10.72, 40.45], [-2.94, 8.56, 38.9], [-5.57, 7.07, 38.77], [-0.38, 9.96, 38.85], [-4.07, 5.65, 37.01], [-1.38, 7.29, 37.03], [-2.14, 10.61, 37.01], [-2.91, 8.61, 35.25], [-5.59, 7.03, 35.25], [-0.38, 9.97, 35.25], [-4.09, 5.63, 33.45], [-1.42, 7.25, 33.44], [-2.2, 10.61, 33.43], [-3.0, 8.56, 31.61], [-5.61, 7.05, 31.71], [-0.44, 9.86, 31.63], [-4.15, 5.56, 30.09], [-1.73, 6.94, 29.64], [-2.23, 10.68, 30.05]], "largest_force_eV_per_A": 0.022}, "notes_on_the_results": {"warnings": ["The Fermi level has reached r²SCAN's own valence band, whose carriers hold it back, so the barriers are less sure. The edges are read just behind the relaxed atoms.", "A negative barrier's size isn't reliable, since the edges were corrected after the charge had settled, and the k-mesh misses the band's extremum. It means that there is little or no barrier, and that the other is about the gap.", "The joined cell has rearranged, moving an atom of Pd in ScPdSb by 1.6 Å, and another search could end elsewhere."]}, "run_times": ["structure search with the learned potential PET-MAD and D3 (255 atoms): 606 s on 16 vCPUs (AMD EPYC).", "r²SCAN+rVV10 potentials and edges of a bulk crystal in our DFT code (3 atoms): 10 s on 16 vCPUs (Intel Xeon).", "HSE06 band edges of a bulk crystal in our DFT code (3 atoms): 9 s on 16 vCPUs (AMD EPYC).", "r²SCAN+rVV10 relaxation of a slab in our DFT code, 3 runs (105 to 255 atoms): 146 to 1,742 s each on 16 vCPUs (AMD EPYC).", "r²SCAN+rVV10 single point of a slab in our DFT code (255 atoms): 569 s on 60 vCPUs (Intel Xeon).", "r²SCAN+rVV10 single point of a slab in our DFT code, 2 runs (105 to 150 atoms): 57 to 363 s each on 16 vCPUs (AMD EPYC, Intel Xeon)."]}